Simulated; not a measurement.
{"formula": "RhPtGa", "space_group": "Pnma", "property": "plasma frequency and Fermi velocity", "method": {"name": "r²SCAN", "program": "The DFT code and BoltzTraP2 26.3.1", "known_error": "In our tests on 28 metals, its plasma frequencies missed the measured ones by 13% in the median and were mostly too high, most of all in the magnets Fe and FeSn, at 1.7 and 2.6 times the measured."}, "notes": ["BoltzTraP2 interpolated the bands from 1350 irreducible k-points. The sums over the Fermi surface are at 300 K, without spin–orbit coupling. The plasma frequency is Drude's, unscreened. All electrons are taken to have one mean free path λ, which isn't calculated. Correlations that make electrons heavier are left out.", "These are the figures of the magnetic order that is given, and can change much with that order."], "caution": "The crystal's structure or ground state is in some doubt; see the notes after the results.", "values": {"plasma_frequency_eV": 3.26, "rms_fermi_velocity_1e5_m_per_s": 3.53, "resistivity_times_mean_free_path_1e-16_ohm_m2": 18.4, "lowest_plasma_frequency_eV": 2.69, "highest_plasma_frequency_eV": 3.92, "resistivity_times_mean_free_path_along_best_axis_1e-16_ohm_m2": 14.5, "resistivity_times_mean_free_path_along_worst_axis_1e-16_ohm_m2": 24.4, "spin_polarisation_of_current_percent": 19}, "structure": {"cell": {"a": 5.44, "b": 4.054, "c": 7.778}, "sites": [["Rh", "4c", 0.0388, 0.25, 0.216], ["Pt", "4c", 0.1667, 0.25, 0.5682], ["Ga", "4c", 0.1893, 0.25, 0.8965]], "relaxed_in": "r²SCAN", "starting_structure": "a guess, made by putting other elements into another crystal's structure, and relaxing or resizing it with learned potentials"}, "ground_state": {"method": "r²SCAN", "program": "dft", "energy_above_hull_meV_per_atom": 0, "magnetic_order": "ferromagnetic"}, "notes_on_the_results": {"notes": ["The plasma frequency is 3.92 eV along c, 3.06 along a and 2.69 along b, with a root mean square of 3.26.", "The resistivity times λ is 14.5 × 10⁻¹⁶ Ω m² along c, 18.7 along a and 24.4 along b, with a harmonic mean of 18.4.", "The mean plasma frequency is 2.52 eV for the majority spin and 2.07 eV for the minority spin, which add in squares. In these sums the two spins have 0.22 and 0.25 states per eV and atom, with root-mean-square velocities of 3.97 and 3.08 × 10⁵ m/s. With one relaxation time, the current's spin polarisation is 19%, in favour of the majority spin.", "The remaining notes are on the crystal's structure and ground state.", "DFT often gives a metal weak moments that the real one lacks, so this one's may not be real.", "Spin–orbit coupling takes the ground state's density of states at the Fermi level from 0.51 to 0.61 per eV per atom."]}, "run_times": {"this_property": ["r²SCAN single point with band energies, 10 runs (12 atoms, 540 k-points, spin-polarised): from 25 s (bands at 84 k-points) to 51 s (bands at 320 k-points) on 16 vCPUs (AMD EPYC), summing to 6.3 min.", "BoltzTraP2, band interpolation and Boltzmann transport, 4 runs (12 atoms): from 6 s (15 bands, 84 irreducible k-points) to 14 s (16 bands, 1,350 irreducible k-points) on 4 vCPUs (Intel Xeon), summing to 36 s.", "Together these used 1.7 vCPU-hours."]}}